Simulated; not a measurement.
{"series": "Whole layers on V(100)", "what_changes": "the metal", "about": "These values are gathered from the members' own records, and the series may have further members that aren't given here. A pair of members is compared in the methods that have both. The methods disagree on it if two put it in opposite orders, each by more than any stated margin, and it's otherwise too close to tell if one is within that margin. Signs are counted likewise. A percentage is null where the mean size is within the margin. Agreement between methods doesn't show that they're right.", "quantities": [{"quantity": "layer 1's energy per atom over the bulk metal, in eV", "methods_and_checks": ["Slab DFT in our DFT code, on pseudomorphic layers in the face's smallest cell, whose stacking r²SCAN+rVV10 chose and each method relaxed (VASP's values are single points). A negative first layer wets. This method missed our own mark against measurements. In r²SCAN+rVV10 the first layer's sign gave the observed growth in 29 of 35 pairs, and wrongly said 'wets' in 1 and 'does not wet' in 5, while guessing that metals alone are wetted gets 29. Most of the latter misses are cobalt's. Real growth needn't be in equilibrium, and no nitride or carbide was among those pairs. On twelve of their own faces, metals' layers, which should be zero, were within 0.04 eV of it (about 1% of their cohesive energies). The smallest cell can hold a layer that isn't stable. "], "members": [{"member": "Al", "note": "Its own record lists doubts.", "r²SCAN+rVV10": -1.17, "PBEsol": -1.11, "rev-vdW-DF2": -1.11, "RPBE": -1.01}, {"member": "Au", "note": "Its own record lists doubts.", "r²SCAN+rVV10": -0.95, "PBEsol": -0.97, "rev-vdW-DF2": -0.98, "RPBE": -1.0}, {"member": "Co", "note": "Its own record lists doubts.", "r²SCAN+rVV10": -0.19, "PBEsol": -0.31, "rev-vdW-DF2": -0.35, "RPBE": -0.29}, {"member": "Cu", "note": "Its own record lists doubts.", "r²SCAN+rVV10": -0.11, "PBEsol": -0.17, "rev-vdW-DF2": -0.24, "RPBE": -0.26}, {"member": "Fe", "note": "Its own record lists doubts.", "r²SCAN+rVV10": -0.14, "PBEsol": -0.13, "rev-vdW-DF2": -0.16, "RPBE": -0.17}, {"member": "Hf", "note": "Its own record lists doubts.", "r²SCAN+rVV10": -0.28, "PBEsol": -0.33, "rev-vdW-DF2": -0.31, "RPBE": -0.23}, {"member": "Ir", "note": "Its own record lists doubts.", "r²SCAN+rVV10": -1.12, "PBEsol": -1.02, "rev-vdW-DF2": -1.09, "RPBE": -1.11}, {"member": "Mg", "note": "Its own record lists doubts.", "r²SCAN+rVV10": -0.57, "PBEsol": -0.53, "rev-vdW-DF2": -0.53, "RPBE": -0.44}, {"member": "Mo", "note": "Its own record lists doubts.", "r²SCAN+rVV10": 0.27, "PBEsol": 0.23, "rev-vdW-DF2": 0.21, "RPBE": 0.22}, {"member": "Nb", "note": "Its own record lists doubts.", "r²SCAN+rVV10": -0.11, "PBEsol": -0.1, "rev-vdW-DF2": -0.09, "RPBE": -0.07}, {"member": "Ni", "note": "Its own record lists doubts.", "r²SCAN+rVV10": -0.36, "PBEsol": -0.47, "rev-vdW-DF2": -0.54, "RPBE": -0.53}, {"member": "Os", "note": "Its own record lists doubts.", "r²SCAN+rVV10": -0.37, "PBEsol": -0.29, "rev-vdW-DF2": -0.37, "RPBE": -0.37}, {"member": "Pd", "note": "Its own record lists doubts.", "r²SCAN+rVV10": -1.14, "PBEsol": -1.16, "rev-vdW-DF2": -1.17, "RPBE": -1.21}, {"member": "Pt", "note": "Its own record lists doubts.", "r²SCAN+rVV10": -1.49, "PBEsol": -1.43, "rev-vdW-DF2": -1.46, "RPBE": -1.5}, {"member": "Re", "note": "Its own record lists doubts.", "r²SCAN+rVV10": 0.14, "PBEsol": 0.15, "rev-vdW-DF2": 0.09, "RPBE": 0.12}, {"member": "Rh", "note": "Its own record lists doubts.", "r²SCAN+rVV10": -1.24, "PBEsol": -1.15, "rev-vdW-DF2": -1.18, "RPBE": -1.24}, {"member": "Ru", "note": "Its own record lists doubts.", "r²SCAN+rVV10": -0.78, "PBEsol": -0.67, "rev-vdW-DF2": -0.71, "RPBE": -0.76}, {"member": "Ta", "note": "Its own record lists doubts.", "r²SCAN+rVV10": 0.08, "PBEsol": 0.04, "rev-vdW-DF2": 0.04, "RPBE": 0.08}, {"member": "Ti", "note": "Its own record lists doubts.", "r²SCAN+rVV10": -0.48, "PBEsol": -0.51, "rev-vdW-DF2": -0.48, "RPBE": -0.42}, {"member": "W", "note": "Its own record lists doubts.", "r²SCAN+rVV10": 0.76, "PBEsol": 0.64, "rev-vdW-DF2": 0.59, "RPBE": 0.65}, {"member": "Zn", "note": "Its own record lists doubts.", "r²SCAN+rVV10": -0.7, "PBEsol": -0.68, "rev-vdW-DF2": -0.71, "RPBE": -0.67}, {"member": "Zr", "note": "Its own record lists doubts.", "r²SCAN+rVV10": -0.44, "PBEsol": -0.45, "rev-vdW-DF2": -0.42, "RPBE": -0.36}], "agreement": {"margin": 0.04, "PBEsol against r²SCAN+rVV10": {"on_each_member's_sign": {"agree": 21, "disagree": 0, "too_close_to_tell": 1}, "on_each_pair's_order": {"agree": 215, "disagree": 0, "too_close_to_tell": 16}, "mean_difference": -0.00136, "mean_absolute_difference_as_percent_of_the_mean_size": 9.4, "mean_absolute_difference_in_changes_between_members_as_percent_of_their_mean_size": 12.2}, "rev-vdW-DF2 against r²SCAN+rVV10": {"on_each_member's_sign": {"agree": 21, "disagree": 0, "too_close_to_tell": 1}, "on_each_pair's_order": {"agree": 216, "disagree": 2, "too_close_to_tell": 13}, "mean_difference": -0.0264, "mean_absolute_difference_as_percent_of_the_mean_size": 9.6, "mean_absolute_difference_in_changes_between_members_as_percent_of_their_mean_size": 12.7}, "RPBE against r²SCAN+rVV10": {"on_each_member's_sign": {"agree": 22, "disagree": 0}, "on_each_pair's_order": {"agree": 212, "disagree": 5, "too_close_to_tell": 14}, "mean_difference": -0.00818, "mean_absolute_difference_as_percent_of_the_mean_size": 10.4, "mean_absolute_difference_in_changes_between_members_as_percent_of_their_mean_size": 14.4}}}, {"quantity": "layer 2's energy per atom over the bulk metal, in eV", "methods_and_checks": ["Slab DFT in our DFT code, on pseudomorphic layers in the face's smallest cell, whose stacking r²SCAN+rVV10 chose and each method relaxed (VASP's values are single points). A negative first layer wets. This method missed our own mark against measurements. In r²SCAN+rVV10 the first layer's sign gave the observed growth in 29 of 35 pairs, and wrongly said 'wets' in 1 and 'does not wet' in 5, while guessing that metals alone are wetted gets 29. Most of the latter misses are cobalt's. Real growth needn't be in equilibrium, and no nitride or carbide was among those pairs. On twelve of their own faces, metals' layers, which should be zero, were within 0.04 eV of it (about 1% of their cohesive energies). The smallest cell can hold a layer that isn't stable. "], "members": [{"member": "Al", "note": "Its own record lists doubts.", "r²SCAN+rVV10": 0.15, "PBEsol": 0.14, "rev-vdW-DF2": 0.11, "RPBE": 0.13}, {"member": "Au", "note": "Its own record lists doubts.", "r²SCAN+rVV10": -0.08, "PBEsol": -0.08, "rev-vdW-DF2": -0.08, "RPBE": -0.09}, {"member": "Co", "note": "Its own record lists doubts.", "r²SCAN+rVV10": 0.03, "PBEsol": 0.33, "rev-vdW-DF2": 0.3, "RPBE": 0.17}, {"member": "Cu", "note": "Its own record lists doubts.", "r²SCAN+rVV10": -0.12, "PBEsol": -0.1, "rev-vdW-DF2": -0.09, "RPBE": -0.1}, {"member": "Fe", "note": "Its own record lists doubts.", "r²SCAN+rVV10": -0.08, "PBEsol": 0.02, "rev-vdW-DF2": -0.02, "RPBE": -0.09}, {"member": "Hf", "note": "Its own record lists doubts.", "r²SCAN+rVV10": 0.31, "PBEsol": 0.3, "rev-vdW-DF2": 0.29, "RPBE": 0.31}, {"member": "Ir", "note": "Its own record lists doubts.", "r²SCAN+rVV10": 1.27, "PBEsol": 1.22, "rev-vdW-DF2": 1.18, "RPBE": 1.17}, {"member": "Mg", "note": "Its own record lists doubts.", "r²SCAN+rVV10": 0.08, "PBEsol": 0.09, "rev-vdW-DF2": 0.08, "RPBE": 0.09}, {"member": "Mo", "note": "Its own record lists doubts.", "r²SCAN+rVV10": 0.2, "PBEsol": 0.16, "rev-vdW-DF2": 0.17, "RPBE": 0.12}, {"member": "Nb", "note": "Its own record lists doubts.", "r²SCAN+rVV10": 0.46, "PBEsol": 0.45, "rev-vdW-DF2": 0.43, "RPBE": 0.41}, {"member": "Ni", "note": "Its own record lists doubts.", "r²SCAN+rVV10": 0.12, "PBEsol": 0.05, "rev-vdW-DF2": 0.05, "RPBE": 0.04}, {"member": "Os", "note": "Its own record lists doubts.", "r²SCAN+rVV10": 1.14, "PBEsol": 1.1, "rev-vdW-DF2": 1.1, "RPBE": 1.1}, {"member": "Pd", "note": "Its own record lists doubts.", "r²SCAN+rVV10": 0.05, "PBEsol": 0.08, "rev-vdW-DF2": 0.05, "RPBE": 0.02}, {"member": "Pt", "note": "Its own record lists doubts.", "r²SCAN+rVV10": 0.29, "PBEsol": 0.32, "rev-vdW-DF2": 0.28, "RPBE": 0.24}, {"member": "Re", "note": "Its own record lists doubts.", "r²SCAN+rVV10": 0.0, "PBEsol": 0.03, "rev-vdW-DF2": 0.06, "RPBE": 0.02}, {"member": "Rh", "note": "Its own record lists doubts.", "r²SCAN+rVV10": 0.82, "PBEsol": 0.9, "rev-vdW-DF2": 0.84, "RPBE": 0.78}, {"member": "Ru", "note": "Its own record lists doubts.", "r²SCAN+rVV10": 1.05, "PBEsol": 1.08, "rev-vdW-DF2": 1.05, "RPBE": 1.01}, {"member": "Ta", "note": "Its own record lists doubts.", "r²SCAN+rVV10": 0.37, "PBEsol": 0.38, "rev-vdW-DF2": 0.36, "RPBE": 0.32}, {"member": "Ti", "note": "Its own record lists doubts.", "r²SCAN+rVV10": 0.17, "PBEsol": 0.22, "rev-vdW-DF2": 0.21, "RPBE": 0.21}, {"member": "W", "note": "Its own record lists doubts.", "r²SCAN+rVV10": 0.35, "PBEsol": 0.31, "rev-vdW-DF2": 0.31, "RPBE": 0.26}, {"member": "Zn", "note": "Its own record lists doubts.", "r²SCAN+rVV10": -0.1, "PBEsol": -0.08, "rev-vdW-DF2": -0.07, "RPBE": -0.05}, {"member": "Zr", "note": "Its own record lists doubts.", "r²SCAN+rVV10": 0.34, "PBEsol": 0.3, "rev-vdW-DF2": 0.29, "RPBE": 0.31}], "agreement": {"margin": 0.04, "PBEsol against r²SCAN+rVV10": {"on_each_member's_sign": {"agree": 19, "disagree": 0, "too_close_to_tell": 3}, "on_each_pair's_order": {"agree": 195, "disagree": 5, "too_close_to_tell": 31}, "mean_difference": 0.0182, "mean_absolute_difference_as_percent_of_the_mean_size": 13.5, "mean_absolute_difference_in_changes_between_members_as_percent_of_their_mean_size": 16.4}, "rev-vdW-DF2 against r²SCAN+rVV10": {"on_each_member's_sign": {"agree": 19, "disagree": 0, "too_close_to_tell": 3}, "on_each_pair's_order": {"agree": 196, "disagree": 5, "too_close_to_tell": 30}, "mean_difference": 0.00364, "mean_absolute_difference_as_percent_of_the_mean_size": 12.4, "mean_absolute_difference_in_changes_between_members_as_percent_of_their_mean_size": 15.4}, "RPBE against r²SCAN+rVV10": {"on_each_member's_sign": {"agree": 18, "disagree": 0, "too_close_to_tell": 4}, "on_each_pair's_order": {"agree": 198, "disagree": 3, "too_close_to_tell": 30}, "mean_difference": -0.02, "mean_absolute_difference_as_percent_of_the_mean_size": 13.2, "mean_absolute_difference_in_changes_between_members_as_percent_of_their_mean_size": 13.5}}}, {"quantity": "the first layer buried under the substrate's top one, over lying on it, in eV per atom", "methods_and_checks": ["Slab DFT in our DFT code, on pseudomorphic layers in the face's smallest cell, whose stacking r²SCAN+rVV10 chose and each method relaxed (VASP's values are single points). A negative first layer wets. This method missed our own mark against measurements. In r²SCAN+rVV10 the first layer's sign gave the observed growth in 29 of 35 pairs, and wrongly said 'wets' in 1 and 'does not wet' in 5, while guessing that metals alone are wetted gets 29. Most of the latter misses are cobalt's. Real growth needn't be in equilibrium, and no nitride or carbide was among those pairs. On twelve of their own faces, metals' layers, which should be zero, were within 0.04 eV of it (about 1% of their cohesive energies). The smallest cell can hold a layer that isn't stable. "], "members": [{"member": "Al", "note": "Its own record lists doubts.", "r²SCAN+rVV10": 0.75, "PBEsol": 1.24, "rev-vdW-DF2": 1.2, "RPBE": 0.96}, {"member": "Au", "note": "Its own record lists doubts.", "r²SCAN+rVV10": 0.79, "PBEsol": 1.35, "rev-vdW-DF2": 1.32, "RPBE": 1.2}, {"member": "Co", "note": "Its own record lists doubts.", "r²SCAN+rVV10": -0.07, "PBEsol": 0.32, "rev-vdW-DF2": 0.34, "RPBE": 0.22}, {"member": "Cu", "note": "Its own record lists doubts.", "r²SCAN+rVV10": 0.48, "PBEsol": 0.97, "rev-vdW-DF2": 0.99, "RPBE": 0.87}, {"member": "Fe", "note": "Its own record lists doubts.", "r²SCAN+rVV10": -0.09, "PBEsol": -0.05, "rev-vdW-DF2": -0.02, "RPBE": -0.01}, {"member": "Hf", "note": "Its own record lists doubts.", "r²SCAN+rVV10": 0.75, "PBEsol": 1.12, "rev-vdW-DF2": 1.06, "RPBE": 0.92}, {"member": "Ir", "note": "Its own record lists doubts.", "r²SCAN+rVV10": -0.22, "PBEsol": 0.16, "rev-vdW-DF2": 0.19, "RPBE": 0.12}, {"member": "Mg", "note": "Its own record lists doubts.", "r²SCAN+rVV10": 1.48, "PBEsol": 2.06, "rev-vdW-DF2": 1.94, "RPBE": 1.63}, {"member": "Mo", "note": "Its own record lists doubts.", "r²SCAN+rVV10": -0.34, "PBEsol": -0.2, "rev-vdW-DF2": -0.18, "RPBE": -0.24}, {"member": "Nb", "note": "Its own record lists doubts.", "r²SCAN+rVV10": 0.47, "PBEsol": 0.63, "rev-vdW-DF2": 0.6, "RPBE": 0.52}, {"member": "Ni", "note": "Its own record lists doubts.", "r²SCAN+rVV10": 0.13, "PBEsol": 0.58, "rev-vdW-DF2": 0.6, "RPBE": 0.5, "r²SCAN+rVV10 in VASP": 0.12}, {"member": "Os", "note": "Its own record lists doubts.", "r²SCAN+rVV10": -0.68, "PBEsol": -0.37, "rev-vdW-DF2": -0.31, "RPBE": -0.38, "r²SCAN+rVV10 in VASP": -0.67}, {"member": "Pd", "note": "Its own record lists doubts.", "r²SCAN+rVV10": 0.67, "PBEsol": 1.16, "rev-vdW-DF2": 1.13, "RPBE": 1.04}, {"member": "Pt", "note": "Its own record lists doubts.", "r²SCAN+rVV10": 0.24, "PBEsol": 0.79, "rev-vdW-DF2": 0.78, "RPBE": 0.67}, {"member": "Re", "note": "Its own record lists doubts.", "r²SCAN+rVV10": -0.97, "PBEsol": -0.72, "rev-vdW-DF2": -0.65, "RPBE": -0.73}, {"member": "Rh", "note": "Its own record lists doubts.", "r²SCAN+rVV10": 0.23, "PBEsol": 0.57, "rev-vdW-DF2": 0.57, "RPBE": 0.52}, {"member": "Ru", "note": "Its own record lists doubts.", "r²SCAN+rVV10": -0.21, "PBEsol": 0.06, "rev-vdW-DF2": 0.09, "RPBE": 0.05}, {"member": "Ta", "note": "Its own record lists doubts.", "r²SCAN+rVV10": 0.2, "PBEsol": 0.43, "rev-vdW-DF2": 0.43, "RPBE": 0.3}, {"member": "Ti", "note": "Its own record lists doubts.", "r²SCAN+rVV10": 0.68, "PBEsol": 0.89, "rev-vdW-DF2": 0.84, "RPBE": 0.8}, {"member": "W", "note": "Its own record lists doubts.", "r²SCAN+rVV10": -0.67, "PBEsol": -0.47, "rev-vdW-DF2": -0.43, "RPBE": -0.53, "r²SCAN+rVV10 in VASP": -0.68}, {"member": "Zn", "note": "Its own record lists doubts.", "r²SCAN+rVV10": 0.81, "PBEsol": 1.29, "rev-vdW-DF2": 1.3, "RPBE": 1.15}, {"member": "Zr", "note": "Its own record lists doubts.", "r²SCAN+rVV10": 0.96, "PBEsol": 1.36, "rev-vdW-DF2": 1.27, "RPBE": 1.11}], "agreement": {"margin": 0.04, "PBEsol against r²SCAN+rVV10": {"on_each_member's_sign": {"agree": 19, "disagree": 3}, "on_each_pair's_order": {"agree": 211, "disagree": 5, "too_close_to_tell": 15}, "mean_difference": 0.354, "mean_absolute_difference_as_percent_of_the_mean_size": 65.4, "mean_absolute_difference_in_changes_between_members_as_percent_of_their_mean_size": 25.1}, "rev-vdW-DF2 against r²SCAN+rVV10": {"on_each_member's_sign": {"agree": 18, "disagree": 3, "too_close_to_tell": 1}, "on_each_pair's_order": {"agree": 208, "disagree": 7, "too_close_to_tell": 16}, "mean_difference": 0.349, "mean_absolute_difference_as_percent_of_the_mean_size": 64.5, "mean_absolute_difference_in_changes_between_members_as_percent_of_their_mean_size": 22.8}, "RPBE against r²SCAN+rVV10": {"on_each_member's_sign": {"agree": 18, "disagree": 3, "too_close_to_tell": 1}, "on_each_pair's_order": {"agree": 207, "disagree": 8, "too_close_to_tell": 16}, "mean_difference": 0.241, "mean_absolute_difference_as_percent_of_the_mean_size": 44.6, "mean_absolute_difference_in_changes_between_members_as_percent_of_their_mean_size": 19.9}, "r²SCAN+rVV10 in VASP against r²SCAN+rVV10": {"on_each_member's_sign": {"agree": 3, "disagree": 0}, "on_each_pair's_order": {"agree": 2, "disagree": 0, "too_close_to_tell": 1}, "mean_difference": -0.00333, "mean_absolute_difference_as_percent_of_the_mean_size": 2.0, "mean_absolute_difference_in_changes_between_members_as_percent_of_their_mean_size": 2.5}}}]}